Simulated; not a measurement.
{"material": "R-3c Fe₂O₃(0001) on Pnma SrCaSn(001)", "family": "junctions of semiconductors and insulators", "design": {"substrate": "SrCaSn", "film": "Fe2O3", "fit": 1}, "method": "One abrupt interface between two stoichiometric slabs in vacuum, at 0 K, with the film strained to the substrate. Indices are on the axes of each space group's standard setting. Each crystal was relaxed beforehand in r²SCAN+rVV10 in VASP. The learned potential PET-MAD ranked its faces and endings, and with D3 chose the arrangement, and but for magnetic metals and some other magnets set the film's thinning and inner displacements and each slab's far face, which DFT holds as they are. r²SCAN+rVV10 in our DFT code (PAW, 480 eV, dipole correction) relaxed up to 6 Å on each side of the interface, and the same atoms of each slab alone, for up to three pairs of endings. The values are those of the pair with the highest work of separation less the cost of its two cuts, which is the potential's less what the bare slabs gain in DFT. Band edges are those of the unstrained bulk crystals in HSE06, plus any spin–orbit shift from r²SCAN in VASP, lined up by the atoms' potentials in each slab's middle, and followed to the interface along any field there.", "check_against_measurements": {"summary": "The valence offsets were compared with published measurements on 103 pairs, whatever face was measured, and the conduction offsets on 40, many of them derived from measured gaps. They were 0.91 and 0.93 eV off (root mean square). Half of the valence offsets were within 0.38 eV, but 19 missed by over 1 eV, and the worst by 3.9 eV. Sorted afterwards, those with a face that is said to be made neutral by a partly filled plane, or with a warning of a field, did no better than predicting no change, and those with a gap of over 6 eV were about 1.2 eV off. The work and the dipole are unchecked. About a fifth of the library was added after this comparison: most of its magnets, ordered alloys and semimetals, every crystal of over 24 atoms, and those with Pr, Nd or a noble gas.", "properties": {"valence offset": {"bar": "missed, with a mean error in a change of 0.92 eV, against a bar of 0.35 and 1.76 for predicting no change", "least_change_taken_as_resolved": "0.95 eV"}, "conduction offset": {"bar": "missed, with a mean error in a change of 0.70 eV, against a bar of 0.35 and 1.42 for predicting no change", "least_change_taken_as_resolved": "0.95 eV"}}}, "known_limit": "Our DFT code often warns that a k-mesh, which is shifted off Γ, lacks the crystal's symmetry. For 107 bulk crystals with that warning, the HSE06 gaps were within 0.1 eV of VASP's. Its effect on the slabs is untested.", "warnings": ["HSE06 can miss a magnet's gap by over 1 eV. It makes those of iron(III)'s and chromium(III)'s oxides too wide, and those of manganese(II)'s compounds too narrow.", "Nothing tests how far the two crystals would react in time, or whether this interface could be grown. Other faces, endings or oxygen contents can give very different values."], "caution": "Some of these results are doubtful; see the notes after them.", "substrate": {"formula": "SrCaSn", "space_group": "Pnma", "lattice_lengths_A": [8.417, 5.141, 9.607], "face": "(001)", "cells_in_the_ending": 1, "outer_planes_before_relaxing": "Sr, Sn at 0.7 Å, Ca at 1.1 Å, Ca at 2.4 Å", "on_the_relaxed_bare_face": "each element's outermost atom lies at a depth of 0.0 Å for Sr, 0.7 Å for Sn and 0.9 Å for Ca", "hse06_gap_eV": 0.62, "r2scan_rvv10_gap_without_spin_orbit_coupling_eV": 0.57, "spin_orbit_coupling_included": true, "bare_ionisation_energy_eV": 2.75, "bare_electron_affinity_eV": 2.13}, "film": {"formula": "Fe2O3", "space_group": "R-3c", "lattice_lengths_A": [4.993, 4.993, 13.698], "face": "(0001)", "cells_in_the_ending": 1, "outer_planes_before_relaxing": "Fe, O₃ at 0.8 Å, Fe at 1.7 Å, Fe at 2.3 Å", "on_the_relaxed_bare_face": "each element's outermost atom lies at a depth of 0.0 Å for Fe and 0.3 Å for O", "space_group_note": "The group is that without the spins. The cell was relaxed in a magnetic order of lower symmetry.", "note": "The lattice lengths are the unstrained crystal's, and the bare levels the strained film's.", "hse06_gap_eV": 3.44, "r2scan_rvv10_gap_without_spin_orbit_coupling_eV": 1.54, "spin_orbit_coupling_included": false, "bare_ionisation_energy_eV": 6.02, "bare_electron_affinity_eV": 2.58}, "fit": "2 cells of Fe₂O₃(0001) on 1 of SrCaSn(001), with [1-210] along [010], in 43.3 Å² and 130 atoms; the film is strained by +3.0% and −2.7% in the plane and +0.1% along its normal", "values": {"valence_offset_eV": -2.33, "conduction_offset_eV": 0.49, "work_of_separation_J_per_m2": 2.52, "shortest_distance_across_A": 2.22, "interface_dipole_eV": 0.94, "alignment": "straddling (type I), with the lower conduction edge in SrCaSn and the higher valence edge in SrCaSn"}, "standard_errors": {}, "definitions": {"valence_offset_eV": "The film's valence edge less the substrate's.", "conduction_offset_eV": "The film's conduction edge less the substrate's.", "work_of_separation_J_per_m2": "The energy to part the interface into two relaxed slabs, with the film still strained.", "shortest_distance_across_A": "The shortest distance between an atom of the substrate and one of the film.", "interface_dipole_eV": "How far joining raises the film's levels against the substrate's, from where a common vacuum level puts them."}, "search": ["the learned potential PET-MAD, with D3's dispersion, relaxed 32 placings, and has a work of separation of 2.36 J/m² for this one", "SrCaSn ends, before relaxing and in one cell of its face, in Sr, Sn at 0.7 Å, Ca at 1.1 Å, Ca at 2.4 Å", "Fe₂O₃ ends, before relaxing and in one cell of its face, in Fe, O₃ at 0.8 Å, Fe at 1.7 Å, Fe at 2.3 Å", "the potential has no spin, and was given Ga in place of Fe"], "other_endings": [], "bonding": "shortest distance across 2.22 Å (O–Ca, the film's atom first); contacts within 1.17 times their covalent radii and 0.7 Å of both atoms' shortest: O–Ca 6.9 per nm² at 2.22–2.40 Å, O–Sr 6.9 per nm² at 2.37–2.65 Å, Fe–Sn 2.3 per nm² at 2.56 Å", "magnetism": ["bulk Fe₂O₃ is antiferromagnetic, with 3.9 µB on Fe, which came lowest from 10 collinear starts in VASP's r²SCAN before it was relaxed, by 102 meV for each magnetic atom; longer and non-collinear orders weren't tried, and the real crystal's may differ", "in our DFT code's spheres, which differ from VASP's, its magnetic atoms nearest the interface have 3.2 µB on Fe, against 3.3 µB on Fe at the bare face; inside the slab they have 3.7 µB on Fe", "Fe₂O₃'s cells are counted as magnetic ones, and its slab's moments needn't cancel", "with spins started as in the bulk, the joined cell has −2.0 µB, and its parts 0.0"], "moments_of_the_structures_atoms_bohr_magnetons": [0.0, -0.0, -0.0, -0.0, -0.0, 0.0, -0.0, -0.0, -0.0, -0.0, -0.0, 0.0, -0.0, -0.0, -0.0, -0.0, -0.0, 0.0, -0.0, -0.01, 0.0, -0.01, -0.02, -0.01, -0.01, -0.22, 0.01, -0.0, -0.01, -0.01, 3.32, -0.02, -0.01, -0.03, -3.62, -3.73, 0.05, 0.04, 0.02, 3.66, 3.67, -0.0, 0.0, -0.0, -3.66, -3.66, 0.01, 0.0, 0.0, 3.67, 3.67, -0.0, -0.0, -0.01, -3.67, -3.67, 0.01, 0.0, 0.0, 3.67, 3.67, -0.0, -0.0, -0.01, -3.67, -3.67, -0.0, -0.0, -0.01, 3.65, 3.5, 0.0, -0.03, -0.02, -3.66, -3.64, -0.08, -0.09, -0.05, 3.41, 3.32, -0.02, -0.01, -0.03, -3.62, -3.73, 0.05, 0.04, 0.02, 3.66, 3.67, -0.0, 0.0, -0.0, -3.66, -3.66, 0.01, 0.0, 0.0, 3.67, 3.67, -0.0, -0.0, -0.01, -3.67, -3.67, 0.01, 0.0, 0.0, 3.67, 3.67, -0.0, -0.0, -0.01, -3.66, -3.67, -0.0, 0.03, 0.0, 3.67, 3.67, -0.01, -0.01, -0.02, -3.7, -3.67, -0.07, -0.05, -0.1, 3.23], "structure": {"cell_A": [[5.141, 0.0, 0.0], [0.0, 8.417, 0.0], [0.0, 0.0, 60.48]], "symbols": "Sr Sn Ca Ca Sn Sr Sr Sn Ca Ca Sn Sr Sr Sn Ca Ca Sn Sr Sr Sn Ca Ca Sn Sr Sr Sn Ca Ca Sn Sr Fe O O O Fe Fe O O O Fe Fe O O O Fe Fe O O O Fe Fe O O O Fe Fe O O O Fe Fe O O O Fe Fe O O O Fe Fe O O O Fe Fe O O O Fe Fe O O O Fe Fe O O O Fe Fe O O O Fe Fe O O O Fe Fe O O O Fe Fe O O O Fe Fe O O O Fe Fe O O O Fe Fe O O O Fe Fe O O O Fe", "substrate_atoms": 30, "positions_from_the_learned_potential_A": [[3.86, 3.98, 7.78], [1.29, 2.07, 8.51], [1.28, 7.35, 8.61], [3.86, 1.18, 10.07], [3.85, 6.39, 10.34], [1.29, 4.06, 11.16], [1.29, 8.27, 12.41], [3.86, 2.22, 13.14], [3.86, 5.46, 13.51], [1.29, 2.95, 14.87], [1.29, 6.2, 15.25], [3.86, 0.18, 15.94], [3.86, 4.39, 17.24], [1.29, 1.99, 17.94], [1.29, 7.16, 18.32], [3.86, 1.25, 19.68], [3.86, 6.43, 20.05], [1.29, 4.03, 20.75], [1.29, 8.24, 22.05], [3.86, 2.22, 22.75], [3.86, 5.46, 23.12], [1.29, 2.95, 24.48], [1.29, 6.2, 24.85], [3.86, 0.2, 25.7], [3.86, 4.18, 26.78], [1.28, 2.1, 27.67], [1.3, 7.43, 27.78], [3.87, 0.99, 30.21], [3.87, 6.41, 28.96], [1.33, 4.55, 30.2], [1.04, 7.63, 52.7], [4.52, 1.91, 52.57], [2.04, 0.68, 52.58], [4.41, 7.7, 52.58], [1.06, 2.02, 51.7], [3.65, 0.64, 51.34], [0.31, 0.74, 50.34], [2.71, 2.04, 50.36], [0.32, 3.34, 50.34], [3.68, 3.42, 49.48], [1.09, 2.06, 48.93], [1.89, 0.51, 48.11], [4.65, 7.67, 48.1], [4.46, 2.2, 48.08], [3.66, 0.64, 47.27], [1.13, 7.68, 46.64], [2.9, 7.81, 45.8], [0.14, 0.65, 45.81], [2.9, 1.91, 45.83], [1.13, 2.04, 44.99], [3.66, 0.66, 44.36], [1.89, 3.31, 43.54], [4.65, 2.06, 43.53], [1.89, 0.8, 43.52], [3.66, 3.45, 42.7], [1.13, 2.07, 42.07], [2.9, 2.2, 41.23], [2.71, 7.67, 41.25], [0.33, 0.51, 41.26], [3.7, 0.64, 40.42], [1.09, 7.68, 39.79], [4.46, 1.91, 38.98], [2.08, 0.65, 38.96], [4.46, 7.81, 38.95], [1.09, 2.04, 38.13], [3.7, 0.66, 37.51], [0.33, 0.8, 36.66], [2.71, 2.05, 36.68], [0.33, 3.31, 36.69], [3.72, 3.47, 35.88], [1.12, 2.11, 35.4], [1.91, 0.8, 34.19], [4.74, 7.72, 34.45], [4.52, 2.19, 34.38], [3.8, 0.65, 33.46], [1.2, 7.68, 33.0], [2.92, 7.9, 32.2], [0.21, 0.66, 32.11], [3.02, 2.16, 32.03], [1.3, 2.05, 32.67], [3.61, 3.42, 52.7], [1.94, 6.11, 52.57], [4.61, 4.88, 52.58], [1.83, 3.49, 52.58], [3.63, 6.23, 51.7], [1.08, 4.85, 51.34], [2.88, 4.95, 50.34], [0.13, 6.25, 50.36], [2.89, 7.55, 50.34], [1.11, 7.63, 49.48], [3.66, 6.27, 48.93], [4.46, 4.72, 48.11], [2.08, 3.46, 48.1], [1.89, 6.41, 48.08], [1.09, 4.85, 47.27], [3.7, 3.47, 46.64], [0.33, 3.6, 45.8], [2.71, 4.86, 45.81], [0.33, 6.12, 45.83], [3.7, 6.25, 44.99], [1.09, 4.87, 44.36], [4.46, 7.52, 43.54], [2.08, 6.26, 43.53], [4.46, 5.01, 43.52], [1.09, 7.65, 42.7], [3.7, 6.28, 42.07], [0.33, 6.41, 41.23], [0.14, 3.46, 41.25], [2.9, 4.72, 41.26], [1.13, 4.85, 40.42], [3.66, 3.47, 39.79], [1.89, 6.12, 38.98], [4.65, 4.86, 38.96], [1.89, 3.6, 38.95], [3.66, 6.25, 38.13], [1.13, 4.87, 37.51], [2.9, 5.01, 36.66], [0.14, 6.26, 36.68], [2.9, 7.52, 36.69], [1.11, 7.63, 35.91], [3.7, 6.32, 35.28], [4.5, 4.77, 34.47], [2.06, 3.46, 34.33], [1.93, 6.49, 34.46], [1.15, 4.95, 33.52], [3.78, 3.6, 33.04], [0.36, 3.56, 32.2], [2.78, 4.96, 32.25], [0.4, 6.2, 32.21], [3.79, 6.38, 31.5]], "relaxed_positions_A": [[3.86, 3.98, 7.78], [1.29, 2.07, 8.51], [1.28, 7.35, 8.61], [3.86, 1.18, 10.07], [3.85, 6.39, 10.34], [1.29, 4.06, 11.16], [1.29, 8.27, 12.41], [3.86, 2.22, 13.14], [3.86, 5.46, 13.51], [1.29, 2.95, 14.87], [1.29, 6.2, 15.25], [3.86, 0.18, 15.94], [3.86, 4.39, 17.24], [1.29, 1.99, 17.94], [1.29, 7.16, 18.32], [3.86, 1.25, 19.68], [3.86, 6.43, 20.05], [1.29, 4.03, 20.75], [1.29, 8.24, 22.05], [3.86, 2.22, 22.75], [3.86, 5.46, 23.12], [1.29, 2.95, 24.48], [1.29, 6.2, 24.85], [3.86, 0.16, 25.63], [3.87, 4.24, 26.73], [1.29, 2.08, 27.66], [1.3, 7.37, 27.8], [3.81, 0.96, 30.4], [3.88, 6.42, 28.99], [1.33, 4.48, 30.31], [1.05, 7.68, 52.78], [4.53, 1.95, 52.65], [2.06, 0.72, 52.66], [4.42, 7.75, 52.66], [1.08, 2.06, 51.77], [3.67, 0.68, 51.42], [0.33, 0.78, 50.41], [2.72, 2.08, 50.43], [0.33, 3.38, 50.41], [3.7, 3.47, 49.56], [1.1, 2.11, 49.0], [1.91, 0.55, 48.19], [4.66, 7.71, 48.17], [4.48, 2.24, 48.16], [3.67, 0.68, 47.34], [1.14, 7.72, 46.72], [2.91, 7.86, 45.87], [0.16, 0.7, 45.89], [2.91, 1.95, 45.9], [1.14, 2.09, 45.06], [3.67, 0.71, 44.43], [1.91, 3.36, 43.62], [4.66, 2.1, 43.6], [1.91, 0.84, 43.59], [3.67, 3.49, 42.78], [1.14, 2.11, 42.15], [2.91, 2.24, 41.31], [2.73, 7.71, 41.32], [0.34, 0.55, 41.33], [3.71, 0.68, 40.49], [1.1, 7.72, 39.87], [4.48, 1.95, 39.05], [2.09, 0.7, 39.04], [4.48, 7.86, 39.02], [1.1, 2.09, 38.21], [3.71, 0.71, 37.58], [0.34, 0.84, 36.74], [2.73, 2.1, 36.75], [0.34, 3.36, 36.77], [3.73, 3.48, 35.91], [1.12, 2.16, 35.35], [1.96, 0.69, 34.32], [4.73, 7.71, 34.46], [4.47, 2.2, 34.44], [3.77, 0.64, 33.55], [1.21, 7.69, 32.96], [2.91, 7.93, 32.08], [0.17, 0.67, 32.13], [2.95, 2.21, 32.01], [1.24, 2.05, 32.83], [3.62, 3.47, 52.78], [1.96, 6.16, 52.65], [4.63, 4.93, 52.66], [1.85, 3.54, 52.66], [3.65, 6.27, 51.77], [1.1, 4.89, 51.42], [2.9, 4.99, 50.41], [0.15, 6.29, 50.43], [2.9, 7.59, 50.41], [1.13, 7.68, 49.56], [3.67, 6.31, 49.0], [4.48, 4.76, 48.19], [2.09, 3.5, 48.17], [1.91, 6.45, 48.16], [1.1, 4.89, 47.34], [3.71, 3.51, 46.72], [0.34, 3.65, 45.87], [2.73, 4.9, 45.89], [0.34, 6.16, 45.9], [3.71, 6.3, 45.06], [1.1, 4.92, 44.43], [4.48, 7.57, 43.62], [2.09, 6.31, 43.6], [4.48, 5.05, 43.59], [1.1, 7.7, 42.78], [3.71, 6.32, 42.15], [0.34, 6.45, 41.31], [0.16, 3.5, 41.32], [2.91, 4.76, 41.33], [1.14, 4.89, 40.49], [3.67, 3.52, 39.87], [1.91, 6.16, 39.05], [4.66, 4.91, 39.04], [1.91, 3.65, 39.02], [3.67, 6.3, 38.21], [1.14, 4.92, 37.58], [2.91, 5.05, 36.74], [0.16, 6.31, 36.75], [2.91, 7.57, 36.77], [1.14, 7.71, 35.92], [3.7, 6.33, 35.33], [4.54, 4.84, 34.48], [2.14, 3.56, 34.42], [1.96, 6.48, 34.45], [1.13, 4.98, 33.58], [3.74, 3.61, 33.04], [0.34, 3.58, 32.26], [2.8, 5.0, 32.17], [0.43, 6.21, 32.1], [3.82, 6.4, 31.56]], "largest_force_eV_per_A": 0.067}, "notes_on_the_results": {"warnings": ["The slab of Fe₂O₃ carries a field, by which its levels are put 0.16 eV lower at the interface than in its middle. The values are less sure for that.", "The joined cell has next to no gap in r²SCAN, so the offsets depend on how the states there are filled.", "The joined cell has rearranged, moving an atom of Fe in Fe₂O₃ by 1.5 Å, and another search could end elsewhere."]}, "run_times": ["structure search with the learned potential PET-MAD and D3 (130 atoms): 275 s on 16 vCPUs (Intel Xeon).", "r²SCAN+rVV10 potentials and edges of a bulk crystal in our DFT code, 2 runs (10 to 12 atoms): 8 to 11 s each on 16 vCPUs (AMD EPYC).", "HSE06 band edges of a bulk crystal in our DFT code, 2 runs (10 to 12 atoms): 14 to 16 s each on 16 vCPUs (AMD EPYC).", "r²SCAN+rVV10 relaxation of a slab in our DFT code, 3 runs (30 to 130 atoms): 38 to 1,844 s each on 16 vCPUs (AMD EPYC, Intel Xeon).", "r²SCAN+rVV10 single point of a slab in our DFT code (130 atoms): 297 s on 60 vCPUs (Intel Xeon).", "r²SCAN+rVV10 single point of a slab in our DFT code, 2 runs (30 to 100 atoms): 38 to 267 s each on 16 vCPUs (AMD EPYC, Intel Xeon)."]}